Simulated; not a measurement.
{"property": "cleavage with guests", "host": "Ru", "host_structure": "hcp", "plane": "(0 0 0 1)", "guest": "Co on Ru sites", "coverage": "3.95 per nm², which is 1 in 4 of the plane's own cells", "series": ["The cleavage of hcp Ru on (0 0 0 1), with guests on Ru sites, 1 in 4 cells", "The cleavage of hcp Ru on (0 0 0 1), with Co on Ru sites"], "definition": "The guests lie in an ordered sheet at the cut. The work of separation is the energy to part the crystal at a cut, per unit area, and so is the sum of the two new faces' energies. The rigid one moves the two sides apart with no atom relaxed, and the traction is its slope with the opening. The relaxed work's change for each guest is the guest's energy on the new face less that in the crystal, which is the segregation energy in Rice and Wang's theory of embrittlement. A negative one weakens the crystal. The number of guests is fixed, as in a fast fracture, and every cell is neutral. The relaxed work takes them from their lowest form in the crystal to their lowest on a face, and the rigid one parts the crystal as it has relaxed around them. The rigid values are those of one cut. The cut one layer further along, or one that leaves the guests on the other half, can be weaker. Other defects of the same atoms in the crystal, such as an interstitial guest beside a vacancy, weren't searched, and may be lower. The z axis is the plane's normal, so a slab's upper face is (0 0 0 1).", "method": "r²SCAN in VASP 6.6.1 (a patched build), on 32 sites that are 17.0 Å thick, in a cell of 5.41 × 5.41 Å at 60°, with about 12.5 Å of vacuum once they're apart. The learned potential PET-MAD ranked the plane's cuts, of which r²SCAN's lowest was taken, and searched the clean faces for a reconstruction in this cell. It then relaxed the guest from the faces' outermost Ru sites, and from each sort of Ru site in the crystal, in 22 relaxations. r²SCAN relaxed the lowest forms, and every value and structure here is DFT's. In the crystal the plane's lattice and the cell's lean were held, and its height relaxed on the coarser mesh, so the traction at no opening isn't quite zero. The guest started from 6 and 2 μB, which VASP spreads over all its valence electrons, so that its d shell gets under half. In the guest's relaxations, the host's own atoms were given moments only on a face whose clean form has some. Proposed forms in which a layer peels off, or a whole dense plane of a clean face slides onto other sites, were left out, since in a metastable crystal they begin another phase. The slab's middle, with 8 of its atoms, was held as in the crystal. The rest was relaxed on 25 k-points, and the energy is on 75 k-points, with Methfessel–Paxton smearing of 0.16 eV and, where its faces differ, a dipole correction. A relaxation had that only if the slab has a gap and its two vacuum levels differ by over 1 eV. The closed cell has the same points in the plane, and its cut was opened by lengthening its third vector, with fewer points along that as it opens, which can move the curve's tail by up to 3% of the work. All values are from plane waves to 600 eV and the PAW datasets Ru_sv_GW and Co_sv_GW. Stresses were corrected for the basis's Pulay stress. Moments, parallel on each face, were tried on any d elements among the atoms that lose bonds. A magnetic state is given if it's over 4 meV lower, so where moments are just setting in, a traction can be too high by a few per cent of the peak. PBEsol, RPBE and r²SCAN+rVV10 repeated the key energies, and the traction at r²SCAN's peak, as single points on its structures, strained to their own lattices, but for r²SCAN+rVV10, which is on r²SCAN's. The other functionals had the starting moments of r²SCAN's magnetic states, and tried no others. Bader's charges are from critic2. Neighbours are listed out to 3.22 Å, or to 1.22 times the nearest one's distance if that is more, and gaps are those on the k-mesh. There is no spin–orbit coupling, zero-point motion or temperature.", "known_errors": "On the cases calculated so far, the main method missed its check against published measurements, most of them taken from abstracts or at second hand: against solutes' measured enthalpies of segregation to elements' surfaces, the sign was right in 63 of 69. The size was off by 85% (0.33 eV) at the median of 30, and typically 1.7 times the measured one, and the order was right in 87% of the pairs whose measurements differ by over 30%. In a few tests, a finer k-mesh, a thicker slab or single points in a second code, our DFT code, moved a guest's change in the relaxed work by about 0.01 eV, or under 1% of its cell's work. A harder search of 9 random cases moved none by over 0.01 eV. Those forms are included, but a face, or a guest on a site, may have a lower one too. The changes in the rigid work and the traction depend far more on the guest's form, and on how it lies to the cut: with N in AlN, two equally low forms give the first as 0.0 and −1.0 eV. ", "doubts": ["Some of these results are doubtful; see the notes after them."], "change_in_the_relaxed_work_eV_per_guest": {"r2SCAN": -0.45, "PBEsol": -0.22, "RPBE": -0.26, "r2SCAN+rVV10": -0.46}, "agreement_on_that_change": "The methods agree on the sign. They span 0.24 eV, or 69% of their mean size.", "change_in_the_relaxed_work_percent": {"r2SCAN": -5.0, "PBEsol": -2.3, "RPBE": -3.3, "r2SCAN+rVV10": -4.4}, "change_in_the_rigid_work_eV_per_guest": {"r2SCAN": -0.54, "PBEsol": -0.26, "RPBE": -0.32, "r2SCAN+rVV10": -0.57}, "change_in_the_peak_traction_percent": {"r2SCAN": -5.4, "PBEsol": -1.6, "RPBE": -3.7, "r2SCAN+rVV10": -5.2}, "agreement_on_the_traction's_change": "The methods agree on the sign. They span 3.8 percentage points, or 96% of their mean size.", "relaxed_work_of_separation_J_per_m2": {"with_guests": {"r2SCAN": 5.45, "PBEsol": 5.98, "RPBE": 4.71, "r2SCAN+rVV10": 6.24}, "clean": {"r2SCAN": 5.74, "PBEsol": 6.12, "RPBE": 4.87, "r2SCAN+rVV10": 6.53}}, "peak_traction_GPa": {"with_guests": {"r2SCAN": 37.5, "PBEsol": 41.4, "RPBE": 33.6, "r2SCAN+rVV10": 39.8}, "clean": {"r2SCAN": 39.6, "PBEsol": 42.1, "RPBE": 34.9, "r2SCAN+rVV10": 42.0}}, "cut": {"bonds_broken_in_the_cell": "12 Ru–Ru of 2.64 Å", "outermost_atoms": "4 Ru on both faces", "gap_between_its_atomic_planes_ang": 2.13}, "perfect_crystal_r2SCAN": {"space_group": "P6_3/mmc (194)", "conventional_cell_to_which_the_indices_refer": {"a_ang": 2.704, "c_ang": 4.26, "gamma": 120.0}, "atoms": [{"element": "Ru", "neighbours_ang": "6 Ru at 2.641, 6 Ru at 2.704", "bader_charge_e": 0.0}]}, "guest_in_the_crystal_r2SCAN": {"distance_from_the_cut's_middle_ang": 1.05, "neighbours_ang": "6 Ru at 2.608, 6 Ru at 2.704", "bader_charge_e": 0.16, "moment_muB": 1.39, "expansion_along_the_normal_on_the_coarser_mesh_ang": -0.11, "that_on_the_finer_mesh_estimated_from_its_remaining_stress_ang": -0.05, "starts_on_the_coarser_mesh": [{"start": "one of the search's, from 6 μB on the guest", "ended": "as the one given"}, {"start": "one of the search's, from 2 μB on the guest", "energy_eV": 0.0}], "structure": {"cell_ang": [[5.408, 0.0, 0.0], [2.704, 4.684, 0.0], [0.0, 0.0, 16.931]], "atoms_ang": ["Ru -1.352 -0.762 1.045", "Ru -1.352 0.781 3.167", "Ru -1.352 -0.781 5.287", "Ru -1.352 0.781 7.407", "Ru -1.352 -0.781 9.528", "Ru -1.352 0.781 11.647", "Ru -1.352 -0.762 13.769", "Ru -0.017 1.552 1.045", "Ru 0.003 3.121 3.161", "Ru 0.000 1.561 5.287", "Ru 0.001 3.122 7.407", "Ru 0.000 1.561 9.528", "Ru 0.003 3.121 11.654", "Ru -0.017 1.552 13.769", "Ru -0.005 3.125 15.873", "Ru 1.352 -0.781 1.052", "Ru 1.352 0.784 3.161", "Ru 1.352 -0.781 5.278", "Ru 1.352 0.782 7.407", "Ru 1.352 -0.781 9.537", "Ru 1.352 0.784 11.654", "Ru 1.352 -0.781 13.762", "Ru 1.352 0.775 15.873", "Ru 2.721 1.552 1.045", "Ru 2.701 3.121 3.161", "Ru 2.704 1.561 5.287", "Ru 2.703 3.122 7.407", "Ru 2.704 1.561 9.528", "Ru 2.701 3.121 11.654", "Ru 2.721 1.552 13.769", "Ru 2.709 3.125 15.873", "Co -1.352 0.781 15.873"]}}, "guest_on_a_face_r2SCAN": {"face": "upper", "height_over_the_host's_outermost_atom_ang": -0.02, "neighbours_ang": "3 Ru at 2.544, 6 Ru at 2.704", "bader_charge_e": 0.2, "moment_muB": 1.9, "work_function_eV": {"upper_face": 4.85, "lower_face": 5.0}, "moment_muB_per_cell": 1.57, "starts_on_the_coarser_mesh": [{"start": "one of the search's, from 6 μB on the guest", "ended": "as the one given"}, {"start": "one of the search's, from 2 μB on the guest", "energy_eV": 0.0}], "structure": {"cell_ang": [[5.408, 0.0, 0.0], [2.704, 4.684, 0.0], [0.0, 0.0, 27.4]], "atoms_ang": ["Ru -1.351 -0.783 6.337", "Ru -1.351 0.780 8.384", "Ru -1.351 -0.780 10.516", "Ru -1.351 0.780 12.641", "Ru -1.351 -0.781 14.771", "Ru -1.351 0.780 16.896", "Ru -1.351 -0.770 19.021", "Ru 0.003 1.562 6.337", "Ru 0.000 3.123 8.380", "Ru 0.001 1.561 10.516", "Ru 0.001 3.122 12.641", "Ru 0.001 1.561 14.771", "Ru 0.001 3.123 16.892", "Ru -0.008 1.555 19.021", "Ru 0.007 3.119 21.058", "Ru 1.353 -0.781 6.338", "Ru 1.353 0.779 8.380", "Ru 1.353 -0.781 10.518", "Ru 1.353 0.780 12.641", "Ru 1.353 -0.781 14.771", "Ru 1.353 0.779 16.892", "Ru 1.353 -0.781 19.012", "Ru 1.353 0.787 21.058", "Ru 2.704 1.562 6.337", "Ru 2.706 3.123 8.380", "Ru 2.706 1.561 10.516", "Ru 2.706 3.122 12.641", "Ru 2.706 1.561 14.771", "Ru 2.706 3.123 16.892", "Ru 2.715 1.555 19.021", "Ru 2.699 3.119 21.058", "Co -1.351 0.780 21.037"]}}, "clean_slab_r2SCAN": {"work_function_eV": 4.99, "largest_move_from_the_crystal's_sites_ang": 0.09}, "rigid_opening_with_guests_r2SCAN": {"columns": ["opening_ang", "energy_J_per_m2", "traction_GPa", "largest_moment_muB"], "rows": ["0 | 0.0 | -0.98 | 1.39", "0.25 | 0.456 | 31.1 | 1.68", "0.45 | 1.151 | 37.1 | 1.81", "0.53 | 1.448 | 37.5 | 1.85", "0.65 | 1.893 | 36.9 | 1.89", "0.9 | 2.763 | 32.4 | 1.94", "1.4 | 4.063 | 20.2 | 1.97", "2.2 | 5.083 | 7.14 | 1.96", "apart | 5.574 | – | 1.96"]}, "rigid_opening_clean_r2SCAN": {"columns": ["opening_ang", "energy_J_per_m2", "traction_GPa"], "rows": ["0 | 0.0 | 0.15", "0.25 | 0.514 | 33.9", "0.45 | 1.261 | 39.5", "0.5 | 1.456 | 39.6", "0.65 | 2.04 | 38.6", "0.9 | 2.95 | 34.0", "1.4 | 4.334 | 21.6", "2.2 | 5.421 | 7.57", "apart | 5.916 | –"]}, "notes_on_the_results": {"doubts": ["From either of two starts, a single point for PBEsol's value kept under half the moments of the state that it repeats, so it may be another magnetic state's.", "From either of two starts, a single point for RPBE's value kept under half the moments of the state that it repeats, so it may be another magnetic state's."]}, "run_times": ["r²SCAN relaxation of the crystal, in VASP (2 atoms): 491 s on 16 vCPUs (AMD EPYC).", "a search of cuts and their faces on the learned potential PET-MAD (8 atoms): 147 s on 16 vCPUs (AMD EPYC).", "r²SCAN relaxation of a slab, in VASP (8 atoms): 353 s on 16 vCPUs (AMD EPYC).", "r²SCAN trial of moments, in VASP (8 atoms): 485 s on 16 vCPUs (AMD EPYC).", "r²SCAN relaxation of a slab, from a shake, in VASP (8 atoms): 817 s on 16 vCPUs (AMD EPYC).", "a search of faces in a wider cell on the learned potential PET-MAD (32 atoms): 318 s on 16 vCPUs (AMD EPYC).", "r²SCAN relaxation of a slab, in VASP, 3 runs (32 atoms): 569 to 4,215 s each on 32 vCPUs (AMD EPYC).", "r²SCAN trial of moments, in VASP (32 atoms): 3,075 s on 32 vCPUs (AMD EPYC).", "r²SCAN relaxation of a slab, from a shake, in VASP (32 atoms): 7,187 s on 32 vCPUs (AMD EPYC).", "a search of a guest's sites on the learned potential PET-MAD (32 atoms): 84 s on 16 vCPUs (AMD EPYC).", "r²SCAN single point of the closed cell, in VASP, 3 runs (32 atoms): 388 to 2,778 s each on 32 vCPUs (AMD EPYC, Intel Xeon).", "r²SCAN single point of a slab, in VASP, 4 runs (32 atoms): 1,122 to 7,927 s each on 32 vCPUs (AMD EPYC, Intel Xeon).", "r²SCAN single point of a partly opened cut, in VASP, 14 runs (32 atoms): 675 to 4,982 s each on 32 vCPUs (AMD EPYC, Intel Xeon).", "PBEsol relaxation of the crystal, in VASP (2 atoms): 73 s on 16 vCPUs (AMD EPYC).", "PBEsol single point of the closed cell, in VASP, 3 runs (32 atoms): 603 to 2,501 s each on 32 vCPUs (AMD EPYC).", "PBEsol single point of a slab, in VASP, 6 runs (32 atoms): 513 to 5,967 s each on 32 vCPUs (AMD EPYC, Intel Xeon).", "PBEsol single point of a partly opened cut, in VASP, 3 runs (32 atoms): 635 to 3,884 s each on 32 vCPUs (AMD EPYC).", "RPBE relaxation of the crystal, in VASP (2 atoms): 80 s on 16 vCPUs (AMD EPYC).", "RPBE single point of the closed cell, in VASP, 3 runs (32 atoms): 591 to 3,255 s each on 32 vCPUs (AMD EPYC).", "RPBE single point of a slab, in VASP, 4 runs (32 atoms): 513 to 4,068 s each on 32 vCPUs (AMD EPYC, Intel Xeon).", "RPBE single point of a partly opened cut, in VASP, 3 runs (32 atoms): 788 to 4,013 s each on 32 vCPUs (AMD EPYC).", "r²SCAN+rVV10 single point of the closed cell, in VASP, 2 runs (32 atoms): 766 to 2,828 s each on 32 vCPUs (AMD EPYC).", "r²SCAN+rVV10 single point of a slab, in VASP, 4 runs (32 atoms): 769 to 4,717 s each on 32 vCPUs (AMD EPYC).", "r²SCAN+rVV10 single point of a partly opened cut, in VASP, 2 runs (32 atoms): 1,291 to 3,001 s each on 32 vCPUs (AMD EPYC, Intel Xeon).", "r²SCAN relaxation of the crystal with its guest, in VASP, 2 runs (32 atoms): 2,853 to 4,270 s each on 32 vCPUs (AMD EPYC)."]}